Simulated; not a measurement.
{"reaction": "Nb(CH3)3Cl2 + SiH4 → Nb(SiH3)(CH3)2Cl2 + CH4", "what": "Silylation in the gas: the SiH3 of SiH4 takes the place of CH3 on Nb, and that leaves with its H.", "about": "One reaction of two uncharged molecules in the gas. The first is a precursor for atomic layer or chemical vapour deposition, a fragment of one or the product of its earlier exchanges, and the other a co-reactant, etchant, by-product or radical that it may meet. Such reactions run where doses overlap, and are only analogues of those on a surface. The reaction was listed by rule, so the same pair may react faster in another way, and its molecules may never have been made. Each is taken as a monomer, though some, such as BH3 and many of Al's, dimerise. Formulas show which atoms are joined, and no multiple bonds.", "method": {"program": "PySCF 2.15.1, in Gaussian basis sets with density fitting. Elements beyond Kr have scalar-relativistic core potentials, and lighter ones no relativity.", "search": "The learned potential OrbMol-v2 searched each molecule's shapes, conformers and spins. It sought the path from random guesses with the bonds half made, and by drawing the free molecules together, and followed each saddle down on both sides. Isomers of one complex are taken to interconvert freely.", "structures": "The lowest few forms of each molecule and the lowest path's saddles were relaxed in ωB97X-D3(BJ), in def2-TZVP with def2-SVP on C and H. So were that path's intermediates, and the reactants' complex and the deepest one where the potential binds them by over 34 kJ/mol, in one whole spin. That functional also gave the harmonic vibrations (by finite differences), the dipoles, the Mayer bond orders and the Hirshfeld charges, whose free atoms are spherical, spin-restricted Hartree–Fock ones.", "energies": "Single points on those structures in def2-TZVPD, with no counterpoise correction. ωB97M-V is the main method, and each molecule has the spin that is lowest in it. Open shells are unrestricted, and so is a singlet saddle, pair's complex or molecule with a partly filled d shell, where ωB97X-D3(BJ) finds that lower. Those states were tested for stability only in that functional, from which the others start. The d⁰ molecules of Cr, Ru and Os were tested too, unless a doubt says otherwise, but are taken as open shells only where all four functionals prefer that by 8 kJ/mol or more, since exact exchange favours it. Other singlet molecules are restricted and untested. r²SCAN has no exact exchange, and usually puts barriers too low. Spin–orbit coupling is left out, but for the levels of free O, OH and halogen atoms, which are from separate first-order PBE0 runs in our DFT code.", "CCSD(T)": "On restricted Hartree–Fock orbitals with a frozen core, in def2-TZVPP, plus MP2's change on going to def2-QZVPP. It isn't extrapolated to a complete basis. Transition metals' outer s and p shells, and the d shells of Ga to Br and In to I, are correlated in these valence bases with no counterpoise correction, which overbinds their saddles and complexes (by up to 26 kJ/mol, or 39%, in a few tests in MP2).", "thermal_terms": "Ideal gases at 1 bar, of rigid rotors with unscaled harmonic vibrations, each in one conformer. The entropy of modes under about 100 cm⁻¹ is damped by Grimme's formula. All the methods share these terms.", "rates": "Transition-state theory from the free reactants over each saddle, with Eckart's tunnelling. That is in series with their meeting, as hard spheres 5 Å across, and with the products' parting, by detailed balance with such a meeting (or for a single product, with its falling apart at kT/h). They're forward rates, in the limit of high pressure, with any complex in a steady state. An error of 10 kJ/mol changes one eightfold at 300 °C. The shared entropies' error can be tenfold too, and isn't in the spread."}, "known_errors": ["Against measurements on small molecules, ωB97M-V missed three of our five marks. Its reaction enthalpies are off by 7 kJ/mol on average (8%) in 27 cases with no transition metal, which passed, and by 20 (24%) in 14 with one, which missed. Its 16 rates of abstraction are off threefold on average, which passed. Its 12 other rates are off twentyfold, and their changes between like cases by 106%, which missed. The worst are its only two of transition metals: Ti(NMe2)4 with NH3 is ten million times too slow, for no known reason, and Fe(CO)4 with H2, which changes spin, 20,000 times too fast. Its 20 activation energies are off by 7 kJ/mol (42%), which missed. In that order CCSD(T), which lacks that Ti case, is off by 6%, 16%, elevenfold, eightfold and 21%. Four more cases have no calculated rate. Nearly all the rates are of silanes and germanes, and none is of Mo, W, Ru, Rh or Ir, nor of an exchange between centres, a silylation, an addition to an oxo or a transfer of O.", "In 47 random cases with a rate, most of them small, a separate search from other random starts gave one over ten times higher in 1 (2%), by 300,000 times, and over ten times lower in 2.", "DFT refines only the potential's lowest saddle for a stage, unless that fails. "], "molecules": {"Nb(CH3)3Cl2": {"spin": "singlet", "reacting_bonds": ["Nb–C 2.13 Å, order 1.13"], "charges_e": ["Nb +0.79"], "dipole_D": 0.05, "symmetry_number": 6}, "SiH4": {"spin": "singlet", "reacting_bonds": ["H–Si 1.48 Å, order 0.96"], "dipole_D": 0.0, "symmetry_number": 12}, "Nb(SiH3)(CH3)2Cl2": {"spin": "singlet", "reacting_bonds": ["Nb–Si 2.55 Å, order 0.98"], "charges_e": ["Nb +0.66"], "dipole_D": 0.69, "symmetry_number": 1}, "CH4": {"spin": "singlet", "reacting_bonds": ["H–C 1.10 Å, order 1.00"], "dipole_D": 0.0, "symmetry_number": 12}}, "reaction_enthalpy_at_298_K_kJ_mol": {"ωB97M-V": -19.4, "PW6B95-D3(BJ)": -23.7, "PBE0-D3(BJ)": -25.1, "r²SCAN-D4": -11.8, "CCSD(T)": -20.3, "range": "13.3 kJ/mol, 66% of their mean size", "signs": "agree"}, "of_which_zero_point_kJ_mol": 11.6, "reaction_entropy_at_298_K_J_mol_K": -9.2, "ωB97M-V_reaction_free_energy_at_1_bar_kJ_mol": {"100 °C": -16.5, "200 °C": -16.5, "300 °C": -16.5, "400 °C": -16.6}, "paths": [{"whole_spin": "singlet", "tries": 128, "path": "The lowest found. A lower one may exist.", "stages": [{"saddle_between": "the reactants' complex and the products' complex, by descents on the potential, whose saddle is like this one", "imaginary_mode_cm-1": "880i", "enthalpy_over_the_free_reactants_at_298_K_kJ_mol": {"ωB97M-V": 108.0, "PW6B95-D3(BJ)": 97.2, "PBE0-D3(BJ)": 88.5, "r²SCAN-D4": 99.3, "CCSD(T)": 98.5, "range": "19.5 kJ/mol, 20% of their mean size", "signs": "agree"}, "of_which_zero_point_kJ_mol": 12.6, "entropy_at_298_K_J_mol_K": -162.2, "parting": ["Nb–C 2.35 Å, order 0.78", "H–Si 1.71 Å, order 0.38"], "forming": ["Nb–Si 2.66 Å, order 0.62", "H–C 1.53 Å, order 0.28"], "other_bonds_between_the_two": ["Nb–H 1.85 Å, order 0.30"], "charge_on_the_first_reactants_atoms_e": -0.06, "structure_Å": "Nb 0.00 0.00 0.00; C -0.86 1.50 1.36; H -1.12 1.20 2.38; H -1.70 2.07 0.93; H 0.01 2.19 1.41; C -0.64 -1.64 -1.23; H -1.68 -1.87 -1.50; H -0.08 -1.43 -2.15; H -0.20 -2.54 -0.76; C 0.67 -0.79 2.11; H 1.22 -1.72 1.94; H 0.06 -0.89 3.02; H 1.40 0.02 2.29; Cl -0.25 1.68 -1.58; Cl 2.29 -0.29 -0.31; Si -2.32 -0.92 0.91; H -2.71 -2.33 0.64; H -2.78 -0.01 -0.17; H -0.70 -0.92 1.44; H -2.90 -0.51 2.22"}]}], "rates": {"°C": [100, 200, 300, 400], "log10_rate_constant_cm3_per_molecule_and_s": {"ωB97M-V": [-29.7, -26.3, -24.0, -22.4], "PW6B95-D3(BJ)": [-28.2, -25.1, -23.0, -21.5], "PBE0-D3(BJ)": [-26.9, -24.1, -22.2, -20.9], "r²SCAN-D4": [-28.5, -25.3, -23.2, -21.7], "CCSD(T)": [-28.3, -25.2, -23.2, -21.6], "range": [2.8, 2.2, 1.8, 1.5]}, "ωB97M-V_log10_chance_per_collision": [-20.3, -17.0, -14.7, -13.1], "ωB97M-V_limited_at_300_°C_by": "a saddle", "ωB97M-V_tunnelling_factor_at_the_highest_saddle": [1.7, 1.4, 1.2, 1.2]}, "run_times": ["search over shapes, conformers and spins, with the learned potential OrbMol-v2, 4 runs (5 to 15 atoms): 9 to 43 s each on 4 vCPUs (AMD EPYC, Intel Xeon).", "ωB97X-D3(BJ) relaxations and vibrations, and single points in four functionals, in PySCF, 2 runs (15 atoms): 662 to 1,028 s each on 8 vCPUs (AMD EPYC).", "ωB97X-D3(BJ) relaxations and vibrations, and single points in four functionals, in PySCF, 2 runs (5 atoms): 15 to 24 s each on 4 vCPUs (AMD EPYC).", "search for a reaction's path, with the learned potential OrbMol-v2, 2 runs (20 atoms): 771 to 833 s each on 16 vCPUs (AMD EPYC).", "ωB97X-D3(BJ) saddle search and vibrations, and single points in four functionals, in PySCF (20 atoms): 2,464 s on 8 vCPUs (Intel Xeon).", "CCSD(T) in a triple-zeta basis, and MP2 in that and a quadruple-zeta one, in PySCF (20 atoms): 5,599 s on 32 vCPUs (AMD EPYC).", "CCSD(T) in a triple-zeta basis, and MP2 in that and a quadruple-zeta one, in PySCF, 2 runs (15 atoms): 1,905 to 2,659 s each on 16 vCPUs (AMD EPYC, Intel Xeon).", "CCSD(T) in a triple-zeta basis, and MP2 in that and a quadruple-zeta one, in PySCF, 2 runs (5 atoms): 7 to 38 s each on 4 vCPUs (AMD EPYC)."]}